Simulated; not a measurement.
{"material": "Fm-3m BaSe(100) on R-3m KPrTe₂(10-14)", "family": "junctions of semiconductors and insulators", "design": {"substrate": "KPrTe2", "film": "BaSe", "fit": 1}, "method": "One abrupt interface between two stoichiometric slabs in vacuum, at 0 K, with the film strained to the substrate. Indices are on the axes of each space group's standard setting. Each crystal was relaxed beforehand in r²SCAN+rVV10 in VASP. The learned potential PET-MAD ranked its faces and endings, and with D3 chose the arrangement, and but for magnetic metals and some other magnets set the film's thinning and inner displacements and each slab's far face, which DFT holds as they are. r²SCAN+rVV10 in our DFT code (PAW, 480 eV, dipole correction) relaxed up to 6 Å on each side of the interface, and the same atoms of each slab alone, for up to three pairs of endings. The values are those of the pair with the highest work of separation less the cost of its two cuts, which is the potential's less what the bare slabs gain in DFT. Band edges are those of the unstrained bulk crystals in HSE06, plus any spin–orbit shift from r²SCAN in VASP, lined up by the atoms' potentials in each slab's middle, and followed to the interface along any field there.", "check_against_measurements": {"summary": "The valence offsets were compared with published measurements on 103 pairs, whatever face was measured, and the conduction offsets on 40, many of them derived from measured gaps. They were 0.91 and 0.93 eV off (root mean square). Half of the valence offsets were within 0.38 eV, but 19 missed by over 1 eV, and the worst by 3.9 eV. Sorted afterwards, those with a face that is said to be made neutral by a partly filled plane, or with a warning of a field, did no better than predicting no change, and those with a gap of over 6 eV were about 1.2 eV off. The work and the dipole are unchecked. About a fifth of the library was added after this comparison: most of its magnets, ordered alloys and semimetals, every crystal of over 24 atoms, and those with Pr, Nd or a noble gas.", "properties": {"valence offset": {"bar": "missed, with a mean error in a change of 0.92 eV, against a bar of 0.35 and 1.76 for predicting no change", "least_change_taken_as_resolved": "0.95 eV"}, "conduction offset": {"bar": "missed, with a mean error in a change of 0.70 eV, against a bar of 0.35 and 1.42 for predicting no change", "least_change_taken_as_resolved": "0.95 eV"}}}, "known_limit": "Our DFT code often warns that a k-mesh, which is shifted off Γ, lacks the crystal's symmetry. For 107 bulk crystals with that warning, the HSE06 gaps were within 0.1 eV of VASP's. Its effect on the slabs is untested.", "warnings": ["The 4f electrons of Pr are held in the core, as for a trivalent atom, by pslibrary's PAW files with an added f projector that was set by agreement with VASP.", "In real KPrTe₂, 4f levels can lie inside this gap, which may then be narrower, and neither code has them.", "Nothing tests how far the two crystals would react in time, or whether this interface could be grown. Other faces, endings or oxygen contents can give very different values."], "substrate": {"formula": "KPrTe2", "space_group": "R-3m", "lattice_lengths_A": [4.626, 4.626, 24.361], "face": "(10-14)", "cells_in_the_ending": 1, "outer_planes_before_relaxing": "KPrTe₂, KPrTe₂ at 3.5 Å", "on_the_relaxed_bare_face": "each element's outermost atom lies at a depth of 0.0 Å for Te, 0.1 Å for K and 0.4 Å for Pr", "hse06_gap_eV": 1.6, "r2scan_rvv10_gap_without_spin_orbit_coupling_eV": 1.53, "spin_orbit_coupling_included": true, "bare_ionisation_energy_eV": 4.71, "bare_electron_affinity_eV": 3.11}, "film": {"formula": "BaSe", "space_group": "Fm-3m", "lattice_lengths_A": [6.609, 6.609, 6.609], "face": "(100)", "cells_in_the_ending": 1, "outer_planes_before_relaxing": "BaSe, BaSe at 3.3 Å", "on_the_relaxed_bare_face": "each element's outermost atom lies at a depth of 0.0 Å for Se and 0.0 Å for Ba", "note": "The lattice lengths are the unstrained crystal's, and the bare levels the strained film's.", "hse06_gap_eV": 2.67, "r2scan_rvv10_gap_without_spin_orbit_coupling_eV": 2.31, "spin_orbit_coupling_included": true, "bare_ionisation_energy_eV": 4.84, "bare_electron_affinity_eV": 2.17}, "fit": "2 cells of BaSe(100) on 1 of KPrTe₂(10-14), with [011] along [1-210], in 45.0 Å² and 52 atoms; the film is strained by +4.0% and −1.0% in the plane and −0.3% along its normal", "values": {"valence_offset_eV": -1.11, "conduction_offset_eV": -0.05, "work_of_separation_J_per_m2": 0.8, "shortest_distance_across_A": 3.09, "interface_dipole_eV": -0.99, "alignment": "between types I and II, as the two conduction edges are nearly level"}, "standard_errors": {}, "definitions": {"valence_offset_eV": "The film's valence edge less the substrate's.", "conduction_offset_eV": "The film's conduction edge less the substrate's.", "work_of_separation_J_per_m2": "The energy to part the interface into two relaxed slabs, with the film still strained.", "shortest_distance_across_A": "The shortest distance between an atom of the substrate and one of the film.", "interface_dipole_eV": "How far joining raises the film's levels against the substrate's, from where a common vacuum level puts them."}, "search": ["the learned potential PET-MAD, with D3's dispersion, relaxed 32 placings, and has a work of separation of 0.83 J/m² for this one", "KPrTe₂ ends, before relaxing and in one cell of its face, in KPrTe₂, KPrTe₂ at 3.5 Å", "BaSe ends, before relaxing and in one cell of its face, in BaSe, BaSe at 3.3 Å", "the potential has no spin, and was given La in place of Pr"], "other_endings": [], "bonding": "shortest distance across 3.09 Å (Se–Pr, the film's atom first); contacts within 1.17 times their covalent radii and 0.7 Å of both atoms' shortest: Se–Pr 2.2 per nm² at 3.09 Å, Se–K 2.2 per nm² at 3.38 Å, Ba–Te 4.4 per nm² at 3.38–3.45 Å", "structure": {"cell_A": [[4.626, 0.0, 0.0], [0.0, 9.72, 0.0], [0.0, 0.0, 53.76]], "symbols": "Te K Pr Te Te K Pr Te Te K Pr Te Te K Pr Te Te K Pr Te Te K Pr Te Te K Pr Te Ba Se Ba Se Ba Se Ba Se Ba Se Ba Se Ba Se Ba Se Ba Se Ba Se Ba Se Ba Se", "substrate_atoms": 28, "positions_from_the_learned_potential_A": [[2.32, 8.75, 6.84], [0.01, 6.1, 7.0], [0.0, 1.12, 7.24], [2.31, 3.39, 7.16], [4.63, 1.26, 10.36], [2.31, 8.35, 10.38], [2.31, 3.52, 10.39], [4.62, 5.74, 10.52], [2.31, 3.55, 13.64], [0.0, 0.91, 13.78], [0.0, 5.77, 13.78], [2.31, 8.0, 13.91], [4.63, 5.75, 16.99], [2.31, 3.11, 17.12], [2.31, 7.97, 17.12], [0.0, 0.48, 17.26], [2.31, 7.95, 20.34], [0.0, 5.32, 20.47], [0.0, 0.46, 20.47], [2.31, 2.68, 20.61], [4.62, 0.5, 23.71], [2.3, 7.58, 23.78], [2.3, 2.74, 23.83], [4.61, 4.96, 24.01], [2.29, 2.81, 27.1], [4.61, 0.16, 27.21], [4.61, 5.09, 27.3], [2.29, 7.26, 27.18], [4.59, 5.04, 46.9], [2.27, 7.47, 46.92], [2.28, 7.47, 43.69], [4.59, 5.04, 43.68], [4.59, 5.04, 40.39], [2.27, 7.47, 40.39], [2.27, 7.47, 37.09], [4.59, 5.04, 37.09], [4.59, 5.03, 33.79], [2.28, 7.45, 33.82], [2.29, 7.53, 30.56], [4.6, 5.03, 30.38], [4.59, 0.18, 46.9], [2.27, 2.61, 46.92], [2.28, 2.61, 43.69], [4.59, 0.18, 43.68], [4.59, 0.18, 40.39], [2.27, 2.61, 40.39], [2.27, 2.61, 37.09], [4.59, 0.18, 37.09], [4.59, 0.18, 33.82], [2.28, 2.63, 33.81], [2.29, 2.54, 30.53], [4.6, 0.19, 30.58]], "relaxed_positions_A": [[2.32, 8.75, 6.84], [0.01, 6.1, 7.0], [0.0, 1.12, 7.24], [2.31, 3.39, 7.16], [4.63, 1.26, 10.36], [2.31, 8.35, 10.38], [2.31, 3.52, 10.39], [4.62, 5.74, 10.52], [2.31, 3.55, 13.64], [0.0, 0.91, 13.78], [0.0, 5.77, 13.78], [2.31, 8.0, 13.91], [4.63, 5.75, 16.99], [2.31, 3.11, 17.12], [2.31, 7.97, 17.12], [0.0, 0.48, 17.26], [2.31, 7.95, 20.34], [0.0, 5.32, 20.47], [0.0, 0.46, 20.47], [2.31, 2.68, 20.61], [4.62, 0.5, 23.7], [2.3, 7.57, 23.78], [2.3, 2.73, 23.82], [4.61, 4.93, 24.0], [2.29, 2.79, 27.07], [4.61, 0.13, 27.2], [4.61, 5.06, 27.26], [2.29, 7.22, 27.17], [4.59, 5.03, 46.89], [2.28, 7.46, 46.91], [2.28, 7.46, 43.68], [4.59, 5.03, 43.67], [4.59, 5.03, 40.38], [2.28, 7.46, 40.38], [2.28, 7.46, 37.08], [4.59, 5.03, 37.08], [4.59, 5.02, 33.77], [2.28, 7.43, 33.81], [2.29, 7.51, 30.54], [4.6, 5.0, 30.34], [4.59, 0.17, 46.89], [2.28, 2.6, 46.91], [2.28, 2.6, 43.68], [4.59, 0.17, 43.67], [4.59, 0.17, 40.38], [2.28, 2.6, 40.38], [2.28, 2.6, 37.08], [4.59, 0.17, 37.08], [4.59, 0.17, 33.8], [2.28, 2.62, 33.79], [2.29, 2.53, 30.51], [4.6, 0.17, 30.58]], "largest_force_eV_per_A": 0.024}, "run_times": ["structure search with the learned potential PET-MAD and D3 (52 atoms): 65 s on 16 vCPUs (AMD EPYC).", "r²SCAN+rVV10 potentials and edges of a bulk crystal in our DFT code, 2 runs (2 to 4 atoms): 7 s each on 16 vCPUs (Intel Xeon).", "HSE06 band edges of a bulk crystal in our DFT code (4 atoms): 36 s on 16 vCPUs (AMD EPYC).", "HSE06 band edges of a bulk crystal in our DFT code (2 atoms): 6 s on 16 vCPUs (AMD EPYC).", "r²SCAN+rVV10 relaxation of a slab in our DFT code, 3 runs (24 to 52 atoms): 29 to 110 s each on 16 vCPUs (AMD EPYC, Intel Xeon).", "r²SCAN+rVV10 single point of a slab in our DFT code, 3 runs (24 to 52 atoms): 23 to 90 s each on 16 vCPUs (AMD EPYC, Intel Xeon)."]}